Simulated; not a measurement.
{"series": "Adsorption of ClF3 on bare oxides", "what_changes": "the oxide", "about": "These values are gathered from the members' own records, and the series may have further members that aren't given here. A pair of members is compared in the methods that have both. The methods disagree on it if two put it in opposite orders, each by more than any stated margin, and it's otherwise too close to tell if one is within that margin. Signs are counted likewise. A percentage is null where the mean size is within the margin. Agreement between methods doesn't show that they're right.", "quantities": [{"quantity": "adsorption energy, in eV", "methods_and_checks": ["Plane-wave PAW DFT, with one adsorbate in a periodic slab's cell. A learned potential proposed the poses, r²SCAN+rVV10 relaxed the best, and the other functionals took its lowest structure, which they relaxed again on metals and left as it was elsewhere, so another form may be lower in them. Each value is for the lowest structure found in which the adsorbate stays whole, counted from the clean slab and the free adsorbate, and is negative for binding. A member that reacted in every start, or in effect in its lowest structure, is missing. Reactions weren't searched for and no barrier was calculated, so a member with no remark on a lower product may be only metastable too. Members can also differ in their cell, as each one's coverage shows, and unlike surfaces in their slab's thickness and in how fully they're ended."], "members": [{"member": "bare MgO(100)", "note": "0.7 per nm²; F bonded to the surface's Mg at 2.05 Å; the search also met a lower product of a reaction, at -1.96 eV in r²SCAN+rVV10; its class is unchecked against measurements", "r²SCAN+rVV10": -1.93, "rev-vdW-DF2": -1.82, "RPBE-D3": -1.65, "HSE06-D3": -1.62, "ωB97M-V": -1.31}, {"member": "bare α-Al₂O₃(0001)", "note": "0.7 per nm²; F bonded to the surface's Al at 1.83 Å; the search also met a lower product of a reaction, at -4.70 eV in r²SCAN+rVV10; its class is unchecked against measurements", "r²SCAN+rVV10": -1.26, "rev-vdW-DF2": -1.08, "RPBE-D3": -0.94, "HSE06-D3": -1.11, "ωB97M-V": -1.21}, {"member": "bare α-quartz SiO₂(0001), closed by siloxane bridges", "note": "0.7 per nm²; no bond to the surface; its class is unchecked against measurements", "r²SCAN+rVV10": -0.35, "rev-vdW-DF2": -0.28, "RPBE-D3": -0.25, "HSE06-D3": -0.29, "ωB97M-V": -0.32}, {"member": "bare anatase TiO₂(101)", "note": "0.9 per nm²; F bonded to the surface's Ti at 2.18 Å; the search also met a lower product of a reaction, at -1.39 eV in r²SCAN+rVV10; its class is unchecked against measurements", "r²SCAN+rVV10": -1.21, "rev-vdW-DF2": -1.1, "RPBE-D3": -0.71, "HSE06-D3": -0.79, "ωB97M-V": -0.72}, {"member": "bare wurtzite ZnO(10-10)", "note": "0.7 per nm²; Cl bonded to the surface's O at 1.89 Å; the search also met a lower product of a reaction, at -3.08 eV in r²SCAN+rVV10; its class is unchecked against measurements", "r²SCAN+rVV10": -2.15, "rev-vdW-DF2": -2.0, "RPBE-D3": -1.82, "HSE06-D3": -1.76, "ωB97M-V": -1.63}, {"member": "bare β-Ga₂O₃(010)", "note": "0.7 per nm²; F bonded to the surface's Ga at 2.07 Å; counted from a metastable form of the clean slab; the search also met a lower product of a reaction, at -6.55 eV in r²SCAN+rVV10; that product may have a partly filled band, so its energy may depend more than usual on the coverage; its class is unchecked against measurements", "r²SCAN+rVV10": -1.34, "rev-vdW-DF2": -1.1, "RPBE-D3": -0.75, "HSE06-D3": -0.88, "ωB97M-V": -0.96}, {"member": "bare monoclinic ZrO₂(-111)", "note": "0.8 per nm²; F bonded to the surface's Zr at 2.25 Å; the search also met a lower product of a reaction, at -4.23 eV in r²SCAN+rVV10; its class is unchecked against measurements", "r²SCAN+rVV10": -1.86, "rev-vdW-DF2": -1.74, "RPBE-D3": -1.35, "HSE06-D3": -1.53, "ωB97M-V": -1.36}, {"member": "bare bixbyite In₂O₃(111)", "note": "0.6 per nm²; F bonded to the surface's In at 2.13 Å, with 1 Cl–F bond much stretched; the search also met a lower product of a reaction, at -4.12 eV in r²SCAN+rVV10; its class is unchecked against measurements; its own record has a doubt", "r²SCAN+rVV10": -1.75, "rev-vdW-DF2": -1.51, "RPBE-D3": -1.27, "HSE06-D3": -1.41, "ωB97M-V": -1.34}, {"member": "bare rutile SnO₂(110)", "note": "0.8 per nm²; F bonded to the surface's Sn at 2.14 Å; the search also met a lower product of a reaction, at -4.38 eV in r²SCAN+rVV10; its class is unchecked against measurements", "r²SCAN+rVV10": -1.13, "rev-vdW-DF2": -0.82, "RPBE-D3": -0.61, "HSE06-D3": -0.96, "ωB97M-V": -1.18}, {"member": "bare hexagonal La₂O₃(0001)", "note": "0.8 per nm²; F bonded to the surface's La at 2.52 Å; the search also met a lower product of a reaction, at -4.46 eV in r²SCAN+rVV10; its class is unchecked against measurements", "r²SCAN+rVV10": -1.98, "rev-vdW-DF2": -1.89, "RPBE-D3": -1.56, "HSE06-D3": -1.75, "ωB97M-V": -1.43}, {"member": "bare monoclinic HfO₂(-111)", "note": "0.8 per nm²; F bonded to the surface's Hf at 2.20 Å; the search also met a lower product of a reaction, at -3.89 eV in r²SCAN+rVV10; its class is unchecked against measurements", "r²SCAN+rVV10": -1.88, "rev-vdW-DF2": -1.7, "RPBE-D3": -1.3, "HSE06-D3": -1.47, "ωB97M-V": -1.32}], "agreement": {"margin": 0.05, "all methods": {"on_each_member's_sign": {"agree": 11, "disagree": 0}, "on_each_pair's_order": {"agree": 41, "disagree": 4, "too_close_to_tell": 10}}, "rev-vdW-DF2 against r²SCAN+rVV10": {"on_each_member's_sign": {"agree": 11, "disagree": 0}, "on_each_pair's_order": {"agree": 49, "disagree": 0, "too_close_to_tell": 6}, "mean_difference": 0.164, "mean_absolute_difference_as_percent_of_the_mean_size": 10.7, "mean_absolute_difference_in_changes_between_members_as_percent_of_their_mean_size": 14.6}, "RPBE-D3 against r²SCAN+rVV10": {"on_each_member's_sign": {"agree": 11, "disagree": 0}, "on_each_pair's_order": {"agree": 48, "disagree": 1, "too_close_to_tell": 6}, "mean_difference": 0.421, "mean_absolute_difference_as_percent_of_the_mean_size": 27.5, "mean_absolute_difference_in_changes_between_members_as_percent_of_their_mean_size": 28.7}, "HSE06-D3 against r²SCAN+rVV10": {"on_each_member's_sign": {"agree": 11, "disagree": 0}, "on_each_pair's_order": {"agree": 47, "disagree": 3, "too_close_to_tell": 5}, "mean_difference": 0.297, "mean_absolute_difference_as_percent_of_the_mean_size": 19.4, "mean_absolute_difference_in_changes_between_members_as_percent_of_their_mean_size": 25.4}, "ωB97M-V against r²SCAN+rVV10": {"on_each_member's_sign": {"agree": 11, "disagree": 0}, "on_each_pair's_order": {"agree": 43, "disagree": 3, "too_close_to_tell": 9}, "mean_difference": 0.369, "mean_absolute_difference_as_percent_of_the_mean_size": 24.7, "mean_absolute_difference_in_changes_between_members_as_percent_of_their_mean_size": 45.0}}}]}